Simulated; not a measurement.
{"formula": "Hf2NiPd", "space_group": "C2/m", "property": "orbital make-up of the electronic states", "method": {"name": "r²SCAN, with Löwdin's projections of the states", "program": "our DFT code", "known_error": "In our tests on 61 crystals, our DFT code and VASP agreed within 0.05 eV on a centre and 1 point on a share nine times in ten, but another choice of orbitals often changes a share by 10 to 60% of itself, and typically moves a centre by 0.1 eV, or by 0.3 for an early metal's d and 0.7 for a metal's p."}, "notes": ["Our DFT code projects the states on free atoms' orbitals, made orthogonal by Löwdin's method, and our own script averages over energy, so counts and shares are approximate.", "A shell's centre is the mean energy of the middle 80% of its filled states, over all its element's atoms, and its marks are the means around their 10% and 90% points. Its count includes its share of the bonds, so a formally empty shell has one too.", "Energies are from the Fermi level, and states are counted down to −12 eV, or −17 for Hf 5d. A shell may have gaps between its marks, so its centre is a mean and needn't be a level. Weight in a distant band can pull a mark far out, and the centre too.", "Densities of states are of both spins, and are converged to about 5%, except beside narrow peaks and in dips. Those at the Fermi level are averaged over about 0.1 eV, so beside a steep edge they take in its tail.", "The rest of the states lies in shells that aren't named, such as most elements' outer s, or in no orbital, as between the atoms. Most metals' empty p shells aren't projected on, so their neighbours' counts and shares take in part of that weight.", "These states are calculated without spin–orbit coupling, which would split Hf 5d."], "structure": {"cell": {"a": 12.927, "b": 3.284, "c": 8.405, "beta": 129.33}, "sites": [["Hf", "4i", 0.1372, 0, 0.244], ["Hf", "4i", 0.1422, 0, 0.783], ["Ni", "4i", 0.4165, 0, 0.0394], ["Pd", "4i", 0.41, 0, 0.5404]], "relaxed_in": "r²SCAN", "starting_structure": "a guess, made by putting other elements into another crystal's structure, and relaxing or resizing it with learned potentials"}, "values": {"filled_shells": {"Hf 5d": {"electrons_per_atom": 3.0, "centre_eV": -2.55, "lower_mark_eV": -5.0, "upper_mark_eV": -0.4}, "Ni 3d": {"electrons_per_atom": 8.7, "centre_eV": -2.65, "lower_mark_eV": -3.8, "upper_mark_eV": -1.7}, "Pd 4d": {"electrons_per_atom": 9.2, "centre_eV": -4.12, "lower_mark_eV": -5.2, "upper_mark_eV": -2.6}}, "states_at_the_fermi_level_per_eV_per_atom": 0.53, "mean_states_per_eV_per_atom_in_ranges_from_the_fermi_level": {"−1.5 to 0 eV": 0.62, "−0.3 to 0 eV": 0.5, "0 to 0.3 eV": 0.63, "0 to 1.5 eV": 0.86}, "shares_at_the_fermi_level_percent": {"Hf 5d": 64, "Ni 3d": 11, "Pd 4d": 5, "the rest": 20}, "states_at_the_fermi_level_per_eV_per_atom_of_its_element": {"Hf 5d": 0.68, "Ni 3d": 0.23, "Pd 4d": 0.1}}, "ground_state": {"method": "r²SCAN", "program": "our DFT code", "energy_above_hull_meV_per_atom": 0, "magnetic_order": "none"}, "notes_on_the_results": {"notes": ["Within 1.5 eV of the Fermi level the density of states, per eV and atom and averaged over about 0.1 eV, is highest (1.15) at +0.80 eV. Within 1.5 eV of the Fermi level it is lowest (0.48) at −0.25 eV."]}, "run_times": {"this_property": ["Our DFT code, r²SCAN single point with density of states (8 atoms, 12×12×12 k-mesh, 21×21×21 k-mesh for the density of states): 3.1 min on 16 vCPUs (AMD EPYC)."]}}